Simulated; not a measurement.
{"formula": "FrK4Br5", "space_group": "Immm", "property": "Bader charges", "method": {"name": "r²SCAN+rVV10, with Bader's analysis of the density", "program": "our DFT code", "known_error": "In our tests on over 100 crystals, our DFT code's and VASP's mean charges of an element differed by 0.01 e in the median, and by about 0.3 e at most, in perchlorates, where our DFT code's match a calculation with all the electrons."}, "notes": ["A Bader charge is not an oxidation state: in a salt it's usually smaller, and in an alloy it also counts how the atoms share the space.", "Our own script averages the atoms' charges, and gives any maximum of the density on a bond between two like atoms of a non-metal or metalloid to those atoms.", "The values leave out spin–orbit coupling.", "The remaining notes are on the crystal's structure and ground state.", "Nearly all the compounds of Fr from which the hull is built are copies of like elements' compounds, so a missing competing phase is likelier than usual.", "The gap of a halide in r²SCAN+rVV10 is typically 25 to 35% too narrow, by our tests.", "With spin–orbit coupling a gap in r²SCAN+rVV10 is usually too narrow, so it needn't be nearer the real one than the gap without."], "values": {"mean_charges_e": {"Fr": 0.82, "K": 0.85, "Br": -0.84}, "mean_basin_volumes_Å3": {"Fr": 43.0, "K": 22.9, "Br": 48.9}}, "structure": {"cell": {"a": 4.698, "b": 6.815, "c": 23.902}, "sites": [["Fr", "2a", 0, 0, 0], ["K", "4i", 0, 0, 0.2068], ["K", "4i", 0, 0, 0.3975], ["Br", "2d", 0.5, 0, 0.5], ["Br", "4j", 0.5, 0, 0.1142], ["Br", "4j", 0.5, 0, 0.3025]], "relaxed_in": "r²SCAN+rVV10", "starting_structure": "a guess, made by putting other elements into another crystal's structure, with its cell estimated from like compounds, by learned potentials and a fit to DFT's volumes"}, "ground_state": {"method": "r²SCAN+rVV10", "program": "our DFT code", "energy_above_hull_meV_per_atom": 35, "magnetic_order": "none"}, "run_times": {"this_property": ["Our DFT code, r²SCAN+rVV10 single point with Bader charges (10 atoms, 96 k-points): 40 s on 4 vCPUs (Intel Xeon)."]}}